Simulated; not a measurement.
{"material": "Cmcm YSi(001) on I-42m Ag₂BaGeS₄(100)", "family": "metals on semiconductors and insulators", "design": {"substrate": "Ag2BaGeS4", "film": "YSi", "fit": 1}, "method": "One abrupt interface between two stoichiometric slabs in vacuum, at 0 K, with the film strained to the substrate. Indices are on the axes of each space group's standard setting. Each crystal was relaxed beforehand in r²SCAN+rVV10 in VASP. The learned potential PET-MAD ranked its faces and endings, and with D3 chose the arrangement, and but for magnetic metals and some other magnets set the film's thinning and inner displacements and each slab's far face, which DFT holds as they are. r²SCAN+rVV10 in our DFT code (PAW, 480 eV, dipole correction) relaxed up to 6 Å on each side of the interface, and the same atoms of each slab alone, for up to three pairs of endings. The values are those of the pair with the highest work of separation less the cost of its two cuts, which is the potential's less what the bare slabs gain in DFT. Band edges are those of the unstrained bulk crystals in HSE06, plus any spin–orbit shift from r²SCAN in VASP, lined up by the atoms' potentials in each slab's middle, and followed to the interface along any field there.", "check_against_measurements": {"summary": "The barriers were compared with published measurements on 249 pairs, whatever face was measured and with a pair's two barriers related by its measured gap, and were 0.45 eV off for electrons and 0.53 for holes (root mean square), with the largest misses on wide gaps. Their differences between two substrates under one metal beat predicting none, though for electrons only narrowly without the gaps of over 5 eV, but those between two metals on one substrate didn't: they were 0.44 eV off against 0.38, though 70% of those measured at 0.2 eV or more had the right sign. The works were compared with those of 62 pairs, mostly from liquid drops on ceramics or glass and then raised by 28% (the median by which the solid metals' calculated surface energies exceed their liquids' measured surface tensions), and were 0.76 J/m² too high on average, most of all on nitrides, SiC and diamond, and their differences were worse than predicting none (1.04 against 0.54 J/m²). The dipole is unchecked. Where two metals' barriers were calculated to differ by 0.65 eV or more, the measured difference was typically a third of that, so a ranking of metals is the calculation's, and may not hold in real contacts. The 25 electron barriers that were calculated at 0.6 eV or less, with 1.5 eV or more for holes, were 0.5 eV too low on average. About a fifth of the library was added after this comparison: most of its magnets, ordered alloys and semimetals, every crystal of over 24 atoms, and those with Pr, Nd or a noble gas. Eleven electron barriers with those metals, seven of them Cr's, were then 0.77 eV off, or 0.43 without Cr on BN, which was 2.2 eV too low. Three more were stopped unfinished.", "properties": {"electron barrier": {"bar": "missed, with an error in a change of substrate of 0.63 eV, against a bar of 0.40 and 1.31 for predicting no change", "least_change_taken_as_resolved": "0.65 eV"}, "hole barrier": {"bar": "missed, with an error in a change of substrate of 0.80 eV, against a bar of 0.40 and 1.71 for predicting no change", "least_change_taken_as_resolved": "0.8 eV"}}, "failed": {"a barrier's change between two metals on one substrate": "an error of 0.44 eV, against a bar of 0.40 and 0.38 for predicting no change", "work of separation": "an error in a change of 1.04 J/m², against a bar of 0.45 and 0.54 for predicting no change"}}, "known_limit": "Against measurements of liquid metals on crystals with a gap, this method's works of separation did worse than predicting no change. They are those of ideal, clean faces, and can be many times the measured ones, above all on diamond, SiC and nitrides. Our DFT code often warns that a k-mesh, which is shifted off Γ, lacks the crystal's symmetry. For 107 bulk crystals with that warning, the HSE06 gaps were within 0.1 eV of VASP's. Its effect on the slabs is untested.", "warnings": ["Nothing tests how far the two crystals would react in time, or whether this interface could be grown. Other faces, endings or oxygen contents can give very different values."], "caution": "Some of these results are doubtful; see the notes after them.", "substrate": {"formula": "Ag2BaGeS4", "space_group": "I-42m", "lattice_lengths_A": [6.813, 6.813, 8.001], "face": "(100)", "cells_in_the_ending": 1, "outer_planes_before_relaxing": "S₂, Ag₂BaGe at 1.3 Å, S₂ at 2.6 Å", "on_the_relaxed_bare_face": "each element's outermost atom lies at a depth of 0.0 Å for S, 1.2 Å for Ge, 1.4 Å for Ag and 1.4 Å for Ba", "hse06_gap_eV": 1.63, "r2scan_rvv10_gap_without_spin_orbit_coupling_eV": 0.98, "spin_orbit_coupling_included": true, "bare_ionisation_energy_eV": 5.48, "bare_electron_affinity_eV": 3.86}, "film": {"formula": "YSi", "space_group": "Cmcm", "lattice_lengths_A": [4.276, 10.526, 3.837], "face": "(001)", "cells_in_the_ending": 1, "outer_planes_before_relaxing": "YSi, YSi at 1.9 Å", "on_the_relaxed_bare_face": "each element's outermost atom lies at a depth of 0.0 Å for Si and 0.0 Å for Y", "note": "The lattice lengths are the unstrained crystal's, and the bare levels the strained film's.", "bare_work_function_eV": 3.11}, "fit": "5 cells of YSi(001) on 2 of Ag₂BaGeS₄(100), with [310] along [001], in 109.0 Å² and 172 atoms; the film is strained by +0.5% and −3.6% in the plane and +1.1% along its normal", "values": {"electron_barrier_eV": 0.59, "hole_barrier_eV": 1.03, "work_of_separation_J_per_m2": 1.12, "shortest_distance_across_A": 2.27, "interface_dipole_eV": -1.34}, "standard_errors": {}, "definitions": {"electron_barrier_eV": "The substrate's conduction edge less the Fermi level.", "hole_barrier_eV": "The Fermi level less the substrate's valence edge.", "work_of_separation_J_per_m2": "The energy to part the interface into two relaxed slabs, with the film still strained.", "shortest_distance_across_A": "The shortest distance between an atom of the substrate and one of the film.", "interface_dipole_eV": "How far joining raises the film's levels against the substrate's, from where a common vacuum level puts them."}, "search": ["the learned potential PET-MAD, with D3's dispersion, relaxed 32 placings, and has a work of separation of 1.19 J/m² for this one", "Ag₂BaGeS₄ ends, before relaxing and in one cell of its face, in S₂, Ag₂BaGe at 1.3 Å, S₂ at 2.6 Å", "YSi ends, before relaxing and in one cell of its face, in YSi, YSi at 1.9 Å"], "other_endings": [], "bonding": "shortest distance across 2.27 Å (Si–S, the film's atom first); contacts within 1.17 times their covalent radii and 0.7 Å of both atoms' shortest: Si–S 0.9 per nm² at 2.27 Å, Si–Ag 1.8 per nm² at 2.47 Å, Y–S 5.5 per nm² at 2.64–3.32 Å, Y–Ge 0.9 per nm² at 2.98 Å, Si–Ba 1.8 per nm² at 3.69–3.77 Å", "structure": {"cell_A": [[0.0, 8.001, 0.0], [-13.625, 0.0, 0.0], [0.0, 0.0, 48.0]], "symbols": "S S Ag Ag Ba Ge S S S S Ag Ag Ba Ge S S S S Ag Ag Ba Ge S S S S Ag Ag Ba Ge S S S S Ag Ag Ba Ge S S S S Ag Ag Ba Ge S S S S Ag Ag Ba Ge S S S S Ag Ag Ba Ge S S S S Ag Ag Ba Ge S S S S Ag Ag Ba Ge S S S S Ag Ag Ba Ge S S S S Ag Ag Ba Ge S S S S Ag Ag Ba Ge S S S S Ag Ag Ba Ge S S Y Si Y Si Y Si Y Si Y Si Y Si Y Si Y Si Y Si Y Si Y Si Y Si Y Si Y Si Y Si Y Si Y Si Y Si Y Si Y Si Y Si Y Si Y Si Y Si Y Si Y Si Y Si Y Si Y Si Y Si", "substrate_atoms": 112, "positions_from_the_learned_potential_A": [[-1.24, 5.39, 6.5], [-5.58, 2.61, 6.5], [-3.56, 2.58, 7.9], [-3.26, 5.42, 7.9], [-6.81, 8.0, 7.94], [-6.82, 4.0, 7.69], [-1.36, 2.77, 9.03], [-5.46, 5.23, 9.03], [-4.72, 1.25, 10.0], [-2.09, 6.75, 10.0], [-6.78, 6.13, 11.23], [-0.04, 1.87, 11.23], [-3.4, 4.0, 11.32], [-3.41, 0.0, 11.28], [-4.7, 6.75, 12.57], [-2.11, 1.25, 12.57], [-1.29, 5.25, 13.39], [-5.52, 2.75, 13.39], [-3.41, 2.0, 14.69], [-3.41, 6.0, 14.69], [-6.81, 0.0, 14.69], [-6.81, 4.0, 14.69], [-1.29, 2.75, 15.98], [-5.52, 5.25, 15.98], [-4.7, 1.25, 16.8], [-2.11, 6.75, 16.8], [-6.81, 6.0, 18.09], [-6.81, 2.0, 18.09], [-3.41, 4.0, 18.09], [-3.41, 0.0, 18.09], [-4.7, 6.75, 19.39], [-2.11, 1.25, 19.39], [-1.29, 5.25, 20.21], [-5.52, 2.75, 20.21], [-3.41, 2.0, 21.5], [-3.41, 6.0, 21.5], [-6.81, 0.0, 21.5], [-6.81, 4.0, 21.5], [-1.29, 2.75, 22.79], [-5.52, 5.25, 22.79], [-4.7, 1.25, 23.61], [-2.11, 6.75, 23.61], [-6.68, 6.49, 24.79], [-6.85, 1.58, 24.87], [-3.39, 4.03, 24.95], [-3.37, 0.03, 24.93], [-4.63, 6.77, 26.22], [-2.1, 1.3, 26.21], [-1.48, 5.34, 27.31], [-5.3, 2.6, 27.19], [-4.09, 2.89, 29.54], [-2.78, 5.81, 29.46], [-6.79, 8.0, 28.19], [-6.74, 3.98, 28.09], [-1.58, 2.45, 29.6], [-5.43, 5.42, 29.23], [-8.05, 5.39, 6.5], [-12.39, 2.61, 6.5], [-10.37, 2.58, 7.9], [-10.07, 5.42, 7.9], [-13.62, 8.0, 7.94], [-0.0, 4.0, 7.69], [-8.17, 2.77, 9.03], [-12.27, 5.23, 9.03], [-11.53, 1.25, 10.0], [-8.91, 6.75, 10.0], [-13.59, 6.13, 11.23], [-6.85, 1.87, 11.23], [-10.22, 4.0, 11.32], [-10.22, 0.0, 11.28], [-11.51, 6.75, 12.57], [-8.93, 1.25, 12.57], [-8.11, 5.25, 13.39], [-12.33, 2.75, 13.39], [-10.22, 2.0, 14.69], [-10.22, 6.0, 14.69], [0.0, 0.0, 14.69], [0.0, 4.0, 14.69], [-8.11, 2.75, 15.98], [-12.33, 5.25, 15.98], [-11.51, 1.25, 16.8], [-8.93, 6.75, 16.8], [0.0, 6.0, 18.09], [0.0, 2.0, 18.09], [-10.22, 4.0, 18.09], [-10.22, 0.0, 18.09], [-11.51, 6.75, 19.39], [-8.93, 1.25, 19.39], [-8.11, 5.25, 20.21], [-12.33, 2.75, 20.21], [-10.22, 2.0, 21.5], [-10.22, 6.0, 21.5], [0.0, 0.0, 21.5], [0.0, 4.0, 21.5], [-8.11, 2.75, 22.79], [-12.33, 5.25, 22.79], [-11.51, 1.25, 23.61], [-8.93, 6.75, 23.61], [-0.06, 6.09, 24.96], [-0.01, 1.84, 24.89], [-10.25, 3.97, 24.78], [-10.22, 7.99, 24.9], [-11.54, 6.73, 26.24], [-8.95, 1.25, 26.2], [-8.01, 5.25, 26.81], [-12.46, 2.87, 27.11], [-10.36, 2.59, 28.25], [-10.13, 5.64, 28.05], [-0.02, 0.09, 28.21], [-0.08, 4.13, 28.6], [-8.15, 2.71, 29.3], [-10.98, 5.12, 30.26], [-13.58, 6.95, 41.5], [-11.07, 5.05, 41.5], [-10.36, 7.16, 39.56], [-12.69, 0.95, 39.56], [-13.52, 6.91, 37.62], [-11.17, 5.11, 37.6], [-10.36, 7.16, 35.71], [-12.7, 0.94, 35.7], [-13.52, 6.9, 33.71], [-11.2, 5.11, 33.75], [-10.28, 7.14, 31.81], [-12.67, 0.93, 31.84], [-10.85, 2.15, 41.5], [-8.34, 0.25, 41.5], [-7.64, 2.36, 39.56], [-9.97, 4.15, 39.56], [-10.79, 2.11, 37.62], [-8.44, 0.31, 37.6], [-7.63, 2.36, 35.7], [-9.98, 4.16, 35.67], [-10.82, 2.1, 33.76], [-8.44, 0.31, 33.78], [-7.52, 2.31, 31.82], [-9.91, 4.14, 31.98], [-5.4, 0.55, 41.5], [-2.89, 6.65, 41.5], [-2.19, 0.76, 39.56], [-4.52, 2.55, 39.56], [-5.34, 0.51, 37.62], [-2.99, 6.71, 37.6], [-2.17, 0.75, 35.68], [-4.5, 2.55, 35.71], [-5.34, 0.47, 33.79], [-2.99, 6.73, 33.71], [-2.11, 0.82, 31.65], [-4.57, 2.51, 31.98], [-8.13, 5.35, 41.5], [-5.62, 3.45, 41.5], [-4.91, 5.56, 39.56], [-7.24, 7.35, 39.56], [-8.07, 5.31, 37.62], [-5.72, 3.51, 37.6], [-4.89, 5.55, 35.7], [-7.24, 7.36, 35.73], [-8.03, 5.34, 33.79], [-5.72, 3.51, 33.79], [-4.9, 5.47, 31.79], [-7.35, 7.4, 31.87], [-2.68, 3.75, 41.5], [-0.17, 1.85, 41.5], [-13.09, 3.96, 39.56], [-1.79, 5.75, 39.56], [-2.62, 3.71, 37.62], [-0.27, 1.91, 37.6], [-13.09, 3.94, 35.69], [-1.78, 5.76, 35.67], [-2.59, 3.72, 33.76], [-0.26, 1.9, 33.67], [-13.1, 3.82, 31.45], [-1.86, 5.82, 31.8]], "relaxed_positions_A": [[-1.24, 5.39, 6.5], [-5.58, 2.61, 6.5], [-3.56, 2.58, 7.9], [-3.26, 5.42, 7.9], [-6.81, 8.0, 7.94], [-6.82, 4.0, 7.69], [-1.36, 2.77, 9.03], [-5.46, 5.23, 9.03], [-4.72, 1.25, 10.0], [-2.09, 6.75, 10.0], [-6.78, 6.13, 11.23], [-0.04, 1.87, 11.23], [-3.4, 4.0, 11.32], [-3.41, 0.0, 11.28], [-4.7, 6.75, 12.57], [-2.11, 1.25, 12.57], [-1.29, 5.25, 13.39], [-5.52, 2.75, 13.39], [-3.41, 2.0, 14.69], [-3.41, 6.0, 14.69], [-6.81, 0.0, 14.69], [-6.81, 4.0, 14.69], [-1.29, 2.75, 15.98], [-5.52, 5.25, 15.98], [-4.7, 1.25, 16.8], [-2.11, 6.75, 16.8], [-6.81, 6.0, 18.09], [-6.81, 2.0, 18.09], [-3.41, 4.0, 18.09], [-3.41, 0.0, 18.09], [-4.7, 6.75, 19.39], [-2.11, 1.25, 19.39], [-1.29, 5.25, 20.21], [-5.52, 2.75, 20.21], [-3.41, 2.0, 21.5], [-3.41, 6.0, 21.5], [-6.81, 0.0, 21.5], [-6.81, 4.0, 21.5], [-1.29, 2.75, 22.79], [-5.52, 5.25, 22.79], [-4.7, 1.25, 23.61], [-2.11, 6.75, 23.61], [-6.68, 6.49, 24.8], [-6.83, 1.6, 24.9], [-3.39, 4.02, 24.97], [-3.37, 0.03, 24.93], [-4.64, 6.78, 26.21], [-2.09, 1.29, 26.2], [-1.46, 5.34, 27.3], [-5.33, 2.61, 27.15], [-4.15, 2.89, 29.56], [-2.72, 5.86, 29.49], [-6.79, 8.01, 28.24], [-6.74, 4.0, 28.08], [-1.66, 2.38, 29.51], [-5.38, 5.42, 29.19], [-8.05, 5.39, 6.5], [-12.39, 2.61, 6.5], [-10.37, 2.58, 7.9], [-10.07, 5.42, 7.9], [-13.62, 8.0, 7.94], [-0.0, 4.0, 7.69], [-8.17, 2.77, 9.03], [-12.27, 5.23, 9.03], [-11.53, 1.25, 10.0], [-8.91, 6.75, 10.0], [-13.59, 6.13, 11.23], [-6.85, 1.87, 11.23], [-10.22, 4.0, 11.32], [-10.22, 0.0, 11.28], [-11.51, 6.75, 12.57], [-8.93, 1.25, 12.57], [-8.11, 5.25, 13.39], [-12.33, 2.75, 13.39], [-10.22, 2.0, 14.69], [-10.22, 6.0, 14.69], [0.0, 0.0, 14.69], [0.0, 4.0, 14.69], [-8.11, 2.75, 15.98], [-12.33, 5.25, 15.98], [-11.51, 1.25, 16.8], [-8.93, 6.75, 16.8], [0.0, 6.0, 18.09], [0.0, 2.0, 18.09], [-10.22, 4.0, 18.09], [-10.22, 0.0, 18.09], [-11.51, 6.75, 19.39], [-8.93, 1.25, 19.39], [-8.11, 5.25, 20.21], [-12.33, 2.75, 20.21], [-10.22, 2.0, 21.5], [-10.22, 6.0, 21.5], [0.0, 0.0, 21.5], [0.0, 4.0, 21.5], [-8.11, 2.75, 22.79], [-12.33, 5.25, 22.79], [-11.51, 1.25, 23.61], [-8.93, 6.75, 23.61], [-0.08, 6.18, 24.98], [-0.02, 1.71, 24.88], [-10.25, 3.97, 24.81], [-10.22, 8.0, 24.9], [-11.54, 6.72, 26.21], [-8.96, 1.25, 26.21], [-8.02, 5.28, 26.81], [-12.48, 2.84, 27.11], [-10.37, 2.71, 28.26], [-10.14, 5.65, 28.04], [0.01, 0.05, 28.26], [-0.15, 4.05, 28.61], [-8.16, 2.74, 29.28], [-11.0, 5.14, 30.25], [-13.61, 7.0, 41.53], [-11.1, 5.09, 41.53], [-10.4, 7.21, 39.59], [-12.73, 1.0, 39.6], [-13.55, 6.96, 37.66], [-11.21, 5.16, 37.64], [-10.36, 7.17, 35.73], [-12.69, 0.94, 35.73], [-13.52, 6.92, 33.73], [-11.18, 5.12, 33.75], [-10.29, 7.16, 31.82], [-12.68, 0.95, 31.81], [-10.89, 2.2, 41.53], [-8.38, 0.29, 41.53], [-7.67, 2.41, 39.59], [-10.01, 4.2, 39.6], [-10.83, 2.16, 37.66], [-8.48, 0.35, 37.64], [-7.64, 2.37, 35.71], [-9.97, 4.16, 35.69], [-10.81, 2.11, 33.77], [-8.43, 0.32, 33.78], [-7.5, 2.31, 31.81], [-9.9, 4.13, 31.96], [-5.44, 0.6, 41.53], [-2.93, 6.69, 41.53], [-2.22, 0.8, 39.59], [-4.56, 2.6, 39.6], [-5.38, 0.56, 37.66], [-3.03, 6.76, 37.64], [-2.18, 0.77, 35.69], [-4.5, 2.54, 35.74], [-5.34, 0.48, 33.81], [-2.98, 6.74, 33.7], [-2.09, 0.83, 31.65], [-4.56, 2.52, 31.96], [-8.16, 5.4, 41.53], [-5.65, 3.49, 41.53], [-4.95, 5.61, 39.59], [-7.28, 7.4, 39.6], [-8.1, 5.36, 37.66], [-5.76, 3.56, 37.64], [-4.9, 5.57, 35.71], [-7.23, 7.36, 35.75], [-8.03, 5.34, 33.81], [-5.72, 3.52, 33.79], [-4.92, 5.48, 31.78], [-7.35, 7.4, 31.84], [-2.71, 3.8, 41.53], [-0.2, 1.89, 41.53], [-13.12, 4.01, 39.59], [-1.83, 5.8, 39.6], [-2.65, 3.76, 37.66], [-0.31, 1.95, 37.64], [-13.09, 3.96, 35.7], [-1.78, 5.75, 35.7], [-2.6, 3.73, 33.78], [-0.23, 1.91, 33.69], [-13.08, 3.86, 31.49], [-1.84, 5.8, 31.8]], "largest_force_eV_per_A": 0.039}, "notes_on_the_results": {"warnings": ["The joined cell has rearranged, moving an atom of Ag in Ag₂BaGeS₄ by 1.7 Å, and another search could end elsewhere.", "The crystals have begun to react or mix, and the values include that. These atoms have lost at least half of their shortest bonds to their own crystal, and are bonded to the other: 1 S of Ag₂BaGeS₄ (from Ge to Si)."]}, "run_times": ["structure search with the learned potential PET-MAD and D3 (172 atoms): 337 s on 16 vCPUs (AMD EPYC).", "r²SCAN+rVV10 potentials and edges of a bulk crystal in our DFT code (8 atoms): 5 s on 16 vCPUs (AMD EPYC).", "HSE06 band edges of a bulk crystal in our DFT code (8 atoms): 12 s on 16 vCPUs (AMD EPYC).", "r²SCAN+rVV10 relaxation of a slab in our DFT code, 3 runs (60 to 172 atoms): 33 to 361 s each on 16 vCPUs (AMD EPYC, Intel Xeon).", "r²SCAN+rVV10 single point of a slab in our DFT code (172 atoms): 321 s on 60 vCPUs (AMD EPYC).", "r²SCAN+rVV10 single point of a slab in our DFT code, 2 runs (60 to 112 atoms): 73 to 457 s each on 16 vCPUs (Intel Xeon)."]}